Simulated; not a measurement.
{"series": "Wet etching by F⁻, with 3 further water molecules: Si(OH)₃ bound to a dopant", "what_changes": "the group that leaves", "about": "These values are gathered from the members' own records, and the series may have further members that aren't given here. A pair of members is compared in the methods that have both. The methods disagree on it if two put it in opposite orders, each by more than any stated margin, and it's otherwise too close to tell if one is within that margin. Signs are counted likewise. A percentage is null where the mean size is within the margin. Agreement between methods doesn't show that they're right.", "quantities": [{"quantity": "the free-energy barrier at 25 °C, in kJ/mol, as the largest rise from the separate reactants, their complex or an intermediate", "methods_and_checks": ["Each cluster is a free molecule, whose name gives the bond that breaks after a dash, or as atoms 1 and 2 of its SMILES, and one step's rate isn't a film's etch rate. The functionals' values are def2-TZVPD single points by PySCF 2.15.1, in SMD water unless another continuum is named, on B3LYP-D4's structures, which a learned potential proposed, and with B3LYP-D4's vibrations. Any CCSD(T) is Psi4 1.11's DLPNO, with MP2's correction to the basis limit and ωB97M-V's solvation. The separate reactants are the cluster alone, and the etchant with its waters, each at 1 mol/L but for water, which is pure. Every method's barrier is along the path whose top is the lowest found by ωB97M-V, though it may start from a minimum beside that path, and every method's highest free energy is on that same path, which needn't be the lowest by the other methods. These calculations missed their check against measurements. ωB97M-V's barriers are 13 kJ/mol (17%) off on average for molecules in water, and order 49 of 53 clearly different pairs rightly, but its differences are about as far off as the measured ones are large. Against films' etch rates it's 27 kJ/mol (30%) off for Si, Ge and their compounds, and 44 (54%) too low for metals' oxides. It orders only 24 of 35 clear pairs of films rightly, and wrongly makes nitride faster than silica in dilute HF, and Ge slower than Si in H₂O₂."], "members": [{"member": "Si(OH)₃–SiH₃", "note": "Associative.", "ωB97M-V": 46.8, "PBE0-D3(BJ)": 51.3, "r²SCAN-D4": 46.4, "LC-ωPBE-D3(BJ)": 71.0, "CCSD(T)": 55.3, "ωB97M-V in C-PCM": 39.3}, {"member": "Si(OH)₃–BH₃⁻", "note": "Dissociative. Its record lists a doubt.", "ωB97M-V": 153.5, "PBE0-D3(BJ)": 142.3, "r²SCAN-D4": 126.4, "LC-ωPBE-D3(BJ)": 153.7, "CCSD(T)": 157.3, "ωB97M-V in C-PCM": 153.9}, {"member": "Si(OH)₃–PH₂", "note": "Associative.", "ωB97M-V": 34.0, "PBE0-D3(BJ)": 40.5, "r²SCAN-D4": 32.9, "LC-ωPBE-D3(BJ)": 48.2, "CCSD(T)": 38.5, "ωB97M-V in C-PCM": 35.1}, {"member": "Si(OH)₃–AsH₂", "note": "Associative.", "ωB97M-V": 38.8, "PBE0-D3(BJ)": 45.9, "r²SCAN-D4": 35.8, "LC-ωPBE-D3(BJ)": 48.2, "ωB97M-V in C-PCM": 34.7}, {"member": "Si(OH)₃–SbH₂", "note": "Associative.", "ωB97M-V": 36.8, "PBE0-D3(BJ)": 44.5, "r²SCAN-D4": 34.4, "LC-ωPBE-D3(BJ)": 46.3, "CCSD(T)": 43.3, "ωB97M-V in C-PCM": 36.9}], "agreement": {"margin": 4.0, "all methods": {"on_each_member's_sign": {"agree": 5, "disagree": 0}, "on_each_pair's_order": {"agree": 6, "disagree": 0, "too_close_to_tell": 4}}, "PBE0-D3(BJ) against ωB97M-V": {"on_each_member's_sign": {"agree": 5, "disagree": 0}, "on_each_pair's_order": {"agree": 8, "disagree": 0, "too_close_to_tell": 2}, "mean_difference": 2.92, "mean_absolute_difference_as_percent_of_the_mean_size": 11.9, "mean_absolute_difference_in_changes_between_members_as_percent_of_their_mean_size": 16.2}, "r²SCAN-D4 against ωB97M-V": {"on_each_member's_sign": {"agree": 5, "disagree": 0}, "on_each_pair's_order": {"agree": 7, "disagree": 0, "too_close_to_tell": 3}, "mean_difference": -6.8, "mean_absolute_difference_as_percent_of_the_mean_size": 11.0, "mean_absolute_difference_in_changes_between_members_as_percent_of_their_mean_size": 22.2}, "LC-ωPBE-D3(BJ) against ωB97M-V": {"on_each_member's_sign": {"agree": 5, "disagree": 0}, "on_each_pair's_order": {"agree": 7, "disagree": 0, "too_close_to_tell": 3}, "mean_difference": 11.5, "mean_absolute_difference_as_percent_of_the_mean_size": 18.6, "mean_absolute_difference_in_changes_between_members_as_percent_of_their_mean_size": 21.2}, "ωB97M-V in C-PCM against ωB97M-V": {"on_each_member's_sign": {"agree": 5, "disagree": 0}, "on_each_pair's_order": {"agree": 6, "disagree": 0, "too_close_to_tell": 4}, "mean_difference": -2.0, "mean_absolute_difference_as_percent_of_the_mean_size": 4.3, "mean_absolute_difference_in_changes_between_members_as_percent_of_their_mean_size": 8.7}, "CCSD(T) against ωB97M-V": {"on_each_member's_sign": {"agree": 4, "disagree": 0}, "on_each_pair's_order": {"agree": 5, "disagree": 0, "too_close_to_tell": 1}, "mean_difference": 5.83, "mean_absolute_difference_as_percent_of_the_mean_size": 8.6, "mean_absolute_difference_in_changes_between_members_as_percent_of_their_mean_size": 4.4}}}, {"quantity": "the path's highest free energy above the separate reactants at 25 °C, in kJ/mol", "methods_and_checks": ["Each cluster is a free molecule, whose name gives the bond that breaks after a dash, or as atoms 1 and 2 of its SMILES, and one step's rate isn't a film's etch rate. The functionals' values are def2-TZVPD single points by PySCF 2.15.1, in SMD water unless another continuum is named, on B3LYP-D4's structures, which a learned potential proposed, and with B3LYP-D4's vibrations. Any CCSD(T) is Psi4 1.11's DLPNO, with MP2's correction to the basis limit and ωB97M-V's solvation. The separate reactants are the cluster alone, and the etchant with its waters, each at 1 mol/L but for water, which is pure. Every method's barrier is along the path whose top is the lowest found by ωB97M-V, though it may start from a minimum beside that path, and every method's highest free energy is on that same path, which needn't be the lowest by the other methods. These calculations missed their check against measurements. ωB97M-V's barriers are 13 kJ/mol (17%) off on average for molecules in water, and order 49 of 53 clearly different pairs rightly, but its differences are about as far off as the measured ones are large. Against films' etch rates it's 27 kJ/mol (30%) off for Si, Ge and their compounds, and 44 (54%) too low for metals' oxides. It orders only 24 of 35 clear pairs of films rightly, and wrongly makes nitride faster than silica in dilute HF, and Ge slower than Si in H₂O₂."], "members": [{"member": "Si(OH)₃–SiH₃", "ωB97M-V": 46.8, "PBE0-D3(BJ)": 51.3, "r²SCAN-D4": 46.4, "LC-ωPBE-D3(BJ)": 71.0, "CCSD(T)": 55.3, "ωB97M-V in C-PCM": 39.3}, {"member": "Si(OH)₃–BH₃⁻", "ωB97M-V": 153.5, "PBE0-D3(BJ)": 142.3, "r²SCAN-D4": 126.4, "LC-ωPBE-D3(BJ)": 153.7, "CCSD(T)": 157.3, "ωB97M-V in C-PCM": 153.9}, {"member": "Si(OH)₃–PH₂", "ωB97M-V": 34.0, "PBE0-D3(BJ)": 40.5, "r²SCAN-D4": 32.9, "LC-ωPBE-D3(BJ)": 48.2, "CCSD(T)": 38.5, "ωB97M-V in C-PCM": 35.1}, {"member": "Si(OH)₃–AsH₂", "ωB97M-V": 38.8, "PBE0-D3(BJ)": 45.9, "r²SCAN-D4": 35.8, "LC-ωPBE-D3(BJ)": 48.2, "ωB97M-V in C-PCM": 34.7}, {"member": "Si(OH)₃–SbH₂", "ωB97M-V": 36.8, "PBE0-D3(BJ)": 44.5, "r²SCAN-D4": 34.4, "LC-ωPBE-D3(BJ)": 46.3, "CCSD(T)": 43.3, "ωB97M-V in C-PCM": 32.8}], "agreement": {"margin": 4.0, "all methods": {"on_each_member's_sign": {"agree": 5, "disagree": 0}, "on_each_pair's_order": {"agree": 7, "disagree": 0, "too_close_to_tell": 3}}, "PBE0-D3(BJ) against ωB97M-V": {"on_each_member's_sign": {"agree": 5, "disagree": 0}, "on_each_pair's_order": {"agree": 8, "disagree": 0, "too_close_to_tell": 2}, "mean_difference": 2.92, "mean_absolute_difference_as_percent_of_the_mean_size": 11.9, "mean_absolute_difference_in_changes_between_members_as_percent_of_their_mean_size": 16.2}, "r²SCAN-D4 against ωB97M-V": {"on_each_member's_sign": {"agree": 5, "disagree": 0}, "on_each_pair's_order": {"agree": 7, "disagree": 0, "too_close_to_tell": 3}, "mean_difference": -6.8, "mean_absolute_difference_as_percent_of_the_mean_size": 11.0, "mean_absolute_difference_in_changes_between_members_as_percent_of_their_mean_size": 22.2}, "LC-ωPBE-D3(BJ) against ωB97M-V": {"on_each_member's_sign": {"agree": 5, "disagree": 0}, "on_each_pair's_order": {"agree": 7, "disagree": 0, "too_close_to_tell": 3}, "mean_difference": 11.5, "mean_absolute_difference_as_percent_of_the_mean_size": 18.6, "mean_absolute_difference_in_changes_between_members_as_percent_of_their_mean_size": 21.2}, "ωB97M-V in C-PCM against ωB97M-V": {"on_each_member's_sign": {"agree": 5, "disagree": 0}, "on_each_pair's_order": {"agree": 7, "disagree": 0, "too_close_to_tell": 3}, "mean_difference": -2.82, "mean_absolute_difference_as_percent_of_the_mean_size": 5.5, "mean_absolute_difference_in_changes_between_members_as_percent_of_their_mean_size": 8.7}, "CCSD(T) against ωB97M-V": {"on_each_member's_sign": {"agree": 4, "disagree": 0}, "on_each_pair's_order": {"agree": 5, "disagree": 0, "too_close_to_tell": 1}, "mean_difference": 5.83, "mean_absolute_difference_as_percent_of_the_mean_size": 8.6, "mean_absolute_difference_in_changes_between_members_as_percent_of_their_mean_size": 4.4}}}]}